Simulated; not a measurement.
{"formula": "Ba4Hf3TiO12", "space_group": "Amm2", "property": "Raman spectrum", "method": {"name": "harmonic modes at Γ, from force constants, Born charges and Raman tensors by perturbation theory in r²SCAN, with Placzek's formula for a powder's areas at 532 nm and 300 K, off resonance", "program": "The DFT code, with our own scripts for the modes, their symmetries and their areas", "known_error": "In our tests on 40 insulators, half of 110 measured Raman lines were met within 1.4%, and nine in ten within 7%; the line of largest area was the one that is measured strongest in 8 of 10 crystals (whose spectra we took from memory), and no efficiency was set against a measured one."}, "notes": ["Strongest means of largest area. Widths aren't calculated, and a narrow line may stand taller.", "Only a few kinds of bond are examined in naming a mode's motion, so it may also stretch others.", "Polar modes are given at their transverse frequencies, with only the Raman area that is scattered within about 15 cm⁻¹ of those. Their longitudinal and oblique waves scatter at other frequencies, and are left out of the lines, the total and the shares.", "Stability away from Γ wasn't calculated.", "The values leave out spin–orbit coupling.", "The remaining notes are on the crystal's structure and ground state.", "In a wide-gap oxide of Ti, V, Nb, Ta, Mo or W, the gap in r²SCAN is typically 0 to 15% below the measured edge of absorption, by our tests."], "values": {"lines_allowed_by_symmetry": 57, "strongest_line_cm-1": 555, "strongest_line_percent_of_area": 40, "strongest_line_efficiency_1e-9_per_cm_per_sr": 250, "total_efficiency_1e-9_per_cm_per_sr": 610, "lines": [{"frequency_cm-1": 60, "symmetry": "B1", "area_percent_of_strongest": "<1", "kinetic_energy_and_motion": "Ba 49%, Hf 44%"}, {"frequency_cm-1": 60, "symmetry": "A2", "area_percent_of_strongest": "<1", "kinetic_energy_and_motion": "Ba 50%, Hf 44%"}, {"frequency_cm-1": 65, "symmetry": "B2", "area_percent_of_strongest": "<1", "kinetic_energy_and_motion": "Ba 62%, Hf 26%"}, {"frequency_cm-1": 65, "symmetry": "A1", "area_percent_of_strongest": "<1", "kinetic_energy_and_motion": "Ba 61%, Hf 27%"}, {"frequency_cm-1": 91, "symmetry": "A2", "area_percent_of_strongest": "<1", "kinetic_energy_and_motion": "Ba 100%"}, {"frequency_cm-1": 91, "symmetry": "B1", "area_percent_of_strongest": "<1", "kinetic_energy_and_motion": "Ba 99%"}, {"frequency_cm-1": 105, "symmetry": "A1", "area_percent_of_strongest": "<1", "kinetic_energy_and_motion": "Hf 58%, Ba 31%"}, {"frequency_cm-1": 105, "symmetry": "B2", "area_percent_of_strongest": "<1", "kinetic_energy_and_motion": "Hf 67%, Ba 23%"}, {"frequency_cm-1": 107, "symmetry": "A1", "area_percent_of_strongest": "<1", "kinetic_energy_and_motion": "Ba 59%, Hf 31%"}, {"frequency_cm-1": 108, "symmetry": "B1", "area_percent_of_strongest": "<1", "kinetic_energy_and_motion": "Ba 73%, Hf 18%"}, {"frequency_cm-1": 114, "symmetry": "A2", "area_percent_of_strongest": "<1", "kinetic_energy_and_motion": "Ba 50%, Hf 40%"}, {"frequency_cm-1": 114, "symmetry": "A1", "area_percent_of_strongest": "<1", "kinetic_energy_and_motion": "Ba 54%, Hf 33%"}, {"frequency_cm-1": 114, "symmetry": "B1", "area_percent_of_strongest": "<1", "kinetic_energy_and_motion": "Ba 61%, Hf 28%"}, {"frequency_cm-1": 114, "symmetry": "B2", "area_percent_of_strongest": "<1", "kinetic_energy_and_motion": "Ba 57%, Hf 29%"}, {"frequency_cm-1": 120, "symmetry": "B1", "area_percent_of_strongest": "<1", "kinetic_energy_and_motion": "Ba 58%, Hf 27%"}, {"frequency_cm-1": 142, "symmetry": "A1", "area_percent_of_strongest": 2, "kinetic_energy_and_motion": "Ba 99%"}, {"frequency_cm-1": 149, "symmetry": "A1", "area_percent_of_strongest": 1, "kinetic_energy_and_motion": "Hf 57%, Ba 32%"}, {"frequency_cm-1": 153, "symmetry": "B2", "area_percent_of_strongest": "<1", "kinetic_energy_and_motion": "O 48%, Ti 32%; shifts TiO₄ groups"}, {"frequency_cm-1": 158, "symmetry": "A1", "area_percent_of_strongest": 2, "kinetic_energy_and_motion": "O 45%, Ti 29%, Ba 18%; shifts TiO₄ groups"}, {"frequency_cm-1": 164, "symmetry": "B1", "area_percent_of_strongest": "<1", "kinetic_energy_and_motion": "Hf 74%"}, {"frequency_cm-1": 187, "symmetry": "B1", "area_percent_of_strongest": 6, "kinetic_energy_and_motion": "O 68%, Hf 30%"}, {"frequency_cm-1": 206, "symmetry": "B2", "area_percent_of_strongest": 1, "kinetic_energy_and_motion": "O 79%, Hf 19%"}, {"frequency_cm-1": 207, "symmetry": "A1", "area_percent_of_strongest": "<1", "kinetic_energy_and_motion": "O 79%, Hf 19%"}, {"frequency_cm-1": 213, "symmetry": "A2", "area_percent_of_strongest": "<1", "kinetic_energy_and_motion": "O 88%"}, {"frequency_cm-1": 215, "symmetry": "B1", "area_percent_of_strongest": "<1", "kinetic_energy_and_motion": "O 87%"}, {"frequency_cm-1": 219, "symmetry": "B2", "area_percent_of_strongest": "<1", "kinetic_energy_and_motion": "O 90%"}, {"frequency_cm-1": 220, "symmetry": "A1", "area_percent_of_strongest": "<1", "kinetic_energy_and_motion": "O 90%"}, {"frequency_cm-1": 222, "symmetry": "A2", "area_percent_of_strongest": "<1", "kinetic_energy_and_motion": "O 99%"}, {"frequency_cm-1": 231, "symmetry": "B2", "area_percent_of_strongest": 1, "kinetic_energy_and_motion": "O 95%"}, {"frequency_cm-1": 235, "symmetry": "A1", "area_percent_of_strongest": 1, "kinetic_energy_and_motion": "O 97%"}, {"frequency_cm-1": 239, "symmetry": "B2", "area_percent_of_strongest": "<1", "kinetic_energy_and_motion": "O 100%"}, {"frequency_cm-1": 242, "symmetry": "B1", "area_percent_of_strongest": 3, "kinetic_energy_and_motion": "O 48%, Ti 45%"}, {"frequency_cm-1": 246, "symmetry": "A2", "area_percent_of_strongest": "<1", "kinetic_energy_and_motion": "O 100%"}, {"frequency_cm-1": 259, "symmetry": "A2", "area_percent_of_strongest": "<1", "kinetic_energy_and_motion": "O 99%"}, {"frequency_cm-1": 263, "symmetry": "B1", "area_percent_of_strongest": "<1", "kinetic_energy_and_motion": "O 96%"}, {"frequency_cm-1": 264, "symmetry": "B2", "area_percent_of_strongest": 2, "kinetic_energy_and_motion": "O 98%"}, {"frequency_cm-1": 284, "symmetry": "A1", "area_percent_of_strongest": 11, "kinetic_energy_and_motion": "O 97%; bends TiO₄ groups"}, {"frequency_cm-1": 286, "symmetry": "A2", "area_percent_of_strongest": "<1", "kinetic_energy_and_motion": "O 100%; turns TiO₄ groups"}, {"frequency_cm-1": 299, "symmetry": "B1", "area_percent_of_strongest": "<1", "kinetic_energy_and_motion": "O 98%; turns TiO₄ groups"}, {"frequency_cm-1": 323, "symmetry": "A2", "area_percent_of_strongest": 8, "kinetic_energy_and_motion": "O 100%; bends TiO₄ groups"}, {"frequency_cm-1": 327, "symmetry": "B2", "area_percent_of_strongest": 11, "kinetic_energy_and_motion": "Ti 50%, O 49%"}, {"frequency_cm-1": 354, "symmetry": "A1", "area_percent_of_strongest": 42, "kinetic_energy_and_motion": "O 54%, Ti 46%; bends TiO₄ groups"}, {"frequency_cm-1": 404, "symmetry": "A1", "area_percent_of_strongest": 1, "kinetic_energy_and_motion": "O 89%"}, {"frequency_cm-1": 409, "symmetry": "B1", "area_percent_of_strongest": "<1", "kinetic_energy_and_motion": "O 86%"}, {"frequency_cm-1": 475, "symmetry": "B2", "area_percent_of_strongest": 15, "kinetic_energy_and_motion": "O 98%; stretches Ti–O antisymmetrically"}, {"frequency_cm-1": 485, "symmetry": "B1", "area_percent_of_strongest": "<1", "kinetic_energy_and_motion": "O 72%, Ti 26%; bends TiO₄ groups"}, {"frequency_cm-1": 510, "symmetry": "B1", "area_percent_of_strongest": 1, "kinetic_energy_and_motion": "O 92%; stretches Hf–O"}, {"frequency_cm-1": 515, "symmetry": "B2", "area_percent_of_strongest": "<1", "kinetic_energy_and_motion": "O 99%; stretches Hf–O"}, {"frequency_cm-1": 516, "symmetry": "A1", "area_percent_of_strongest": "<1", "kinetic_energy_and_motion": "O 99%; stretches Hf–O"}, {"frequency_cm-1": 518, "symmetry": "A2", "area_percent_of_strongest": "<1", "kinetic_energy_and_motion": "O 99%; stretches Hf–O"}, {"frequency_cm-1": 522, "symmetry": "B1", "area_percent_of_strongest": "<1", "kinetic_energy_and_motion": "O 99%; stretches Hf–O"}, {"frequency_cm-1": 524, "symmetry": "B2", "area_percent_of_strongest": "<1", "kinetic_energy_and_motion": "O 99%; stretches Hf–O"}, {"frequency_cm-1": 526, "symmetry": "A1", "area_percent_of_strongest": 2, "kinetic_energy_and_motion": "O 99%; stretches Hf–O"}, {"frequency_cm-1": 555, "symmetry": "A1", "area_percent_of_strongest": 100, "kinetic_energy_and_motion": "O 94%; stretches Ti–O"}, {"frequency_cm-1": 701, "symmetry": "A1", "area_percent_of_strongest": 23, "kinetic_energy_and_motion": "O 97%; stretches Ti–O"}, {"frequency_cm-1": 721, "symmetry": "B1", "area_percent_of_strongest": "<1", "kinetic_energy_and_motion": "O 89%; stretches Hf–O"}, {"frequency_cm-1": 728, "symmetry": "A1", "area_percent_of_strongest": 3, "kinetic_energy_and_motion": "O 99%; stretches Hf–O"}], "optical_modes_by_where_symmetry_allows_them": {"Raman": "10A2", "Raman and infrared": "18A1 + 16B1 + 13B2"}, "mean_electronic_permittivity": 4.48}, "structure": {"cell": {"a": 16.438, "b": 5.881, "c": 5.898}, "sites": [["Ba", "4c", 0.1272, 0, 0], ["Ba", "4c", 0.3808, 0, 0.0103], ["Hf", "2a", 0, 0, 0.4995], ["Hf", "4c", 0.2543, 0, 0.501], ["Ti", "2b", 0.5, 0, 0.5349], ["O", "4c", 0.1273, 0, 0.4989], ["O", "4c", 0.3822, 0, 0.4903], ["O", "4d", 0, 0.2501, 0.2495], ["O", "4e", 0.5, 0.2382, 0.7372], ["O", "8f", 0.2539, 0.2497, 0.7497]], "relaxed_in": "r²SCAN", "starting_structure": "a guess, made by putting other elements into another crystal's structure, and relaxing or resizing it with learned potentials"}, "ground_state": {"method": "r²SCAN", "program": "dft", "energy_above_hull_meV_per_atom": 2, "magnetic_order": "none"}, "notes_on_the_results": {"notes": ["In the vibration at 555 cm⁻¹, with the largest move of an atom taken as 0.1 Å, the first-order changes of length include −0.03 to +0.11 Å for Ti–O (1.84 to 1.95 Å long, and changing most at 1.84), −0.01 to +0.03 Å for Hf–O (2.08 to 2.10 Å long, and changing most at 2.10) and −0.02 to +0.02 Å for Ba–O (2.83 to 3.07 Å long, and changing most at 2.83).", "For the three strongest lines, the sites with at least 15% of the kinetic energy are: O4 (84%) in the A1 line at 555 cm⁻¹; Ti (46%) and O4 (45%) in the A1 line at 354 cm⁻¹; O2 (67%) and O1 (25%) in the A1 line at 701 cm⁻¹. An element's sites are numbered in the structure's order."]}, "run_times": {"this_property": ["r²SCAN DFPT Γ-point phonons, permittivity and Born charges with their ground state (20 atoms, 32 k-points, further k-points of its own for the field's response): 80 s on 16 vCPUs (Intel Xeon).", "r²SCAN DFPT Raman tensors and χ⁽²⁾ with their ground state (20 atoms, 16 k-points, 50-point k-mesh for the density and further k-points of its own for the field's response): 3.7 min on 16 vCPUs (Intel Xeon).", "Together these used 81 vCPU-minutes."]}}